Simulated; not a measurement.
{"material": "I4/mmm Pr₂O₂Te(101) on P2₁/m HfSe₃(101)", "family": "junctions of semiconductors and insulators", "design": {"substrate": "HfSe3", "film": "Pr2O2Te", "fit": 1}, "method": "One abrupt interface between two stoichiometric slabs in vacuum, at 0 K, with the film strained to the substrate. Indices are on the axes of each space group's standard setting. Each crystal was relaxed beforehand in r²SCAN+rVV10 in VASP. The learned potential PET-MAD ranked its faces and endings, and with D3 chose the arrangement, and but for magnetic metals and some other magnets set the film's thinning and inner displacements and each slab's far face, which DFT holds as they are. r²SCAN+rVV10 in our DFT code (PAW, 480 eV, dipole correction) relaxed up to 6 Å on each side of the interface, and the same atoms of each slab alone, for up to three pairs of endings. The values are those of the pair with the highest work of separation less the cost of its two cuts, which is the potential's less what the bare slabs gain in DFT. Band edges are those of the unstrained bulk crystals in HSE06, plus any spin–orbit shift from r²SCAN in VASP, lined up by the atoms' potentials in each slab's middle, and followed to the interface along any field there.", "check_against_measurements": {"summary": "The valence offsets were compared with published measurements on 103 pairs, whatever face was measured, and the conduction offsets on 40, many of them derived from measured gaps. They were 0.91 and 0.93 eV off (root mean square). Half of the valence offsets were within 0.38 eV, but 19 missed by over 1 eV, and the worst by 3.9 eV. Sorted afterwards, those with a face that is said to be made neutral by a partly filled plane, or with a warning of a field, did no better than predicting no change, and those with a gap of over 6 eV were about 1.2 eV off. The work and the dipole are unchecked. About a fifth of the library was added after this comparison: most of its magnets, ordered alloys and semimetals, every crystal of over 24 atoms, and those with Pr, Nd or a noble gas.", "properties": {"valence offset": {"bar": "missed, with a mean error in a change of 0.92 eV, against a bar of 0.35 and 1.76 for predicting no change", "least_change_taken_as_resolved": "0.95 eV"}, "conduction offset": {"bar": "missed, with a mean error in a change of 0.70 eV, against a bar of 0.35 and 1.42 for predicting no change", "least_change_taken_as_resolved": "0.95 eV"}}}, "warnings": ["The 4f electrons of Pr are held in the core, as for a trivalent atom, by pslibrary's PAW files with an added f projector that was set by agreement with VASP.", "In real Pr₂O₂Te, 4f levels can lie inside this gap, which may then be narrower, and neither code has them.", "Nothing tests how far the two crystals would react in time, or whether this interface could be grown. Other faces, endings or oxygen contents can give very different values."], "caution": "Some of these results are doubtful; see the notes after them.", "substrate": {"formula": "HfSe3", "space_group": "P2_1/m", "lattice_lengths_A": [5.377, 3.723, 9.495], "face": "(101)", "cells_in_the_ending": 1, "outer_planes_before_relaxing": "Se₂, HfSe at 1.4 Å, HfSe at 1.9 Å", "on_the_relaxed_bare_face": "each element's outermost atom lies at a depth of 0.0 Å for Se and 1.5 Å for Hf", "hse06_gap_eV": 0.83, "r2scan_rvv10_gap_without_spin_orbit_coupling_eV": 0.45, "spin_orbit_coupling_included": true, "bare_ionisation_energy_eV": 5.47, "bare_electron_affinity_eV": 4.65}, "film": {"formula": "Pr2O2Te", "space_group": "I4/mmm", "lattice_lengths_A": [4.078, 4.078, 12.969], "face": "(101)", "cells_in_the_ending": 1, "outer_planes_before_relaxing": "Pr, O at 0.4 Å, Te at 1.3 Å, O at 2.3 Å", "on_the_relaxed_bare_face": "each element's outermost atom lies at a depth of 0.0 Å for Pr, 0.0 Å for O and 1.1 Å for Te", "note": "The lattice lengths are the unstrained crystal's, and the bare levels the strained film's.", "hse06_gap_eV": 2.25, "r2scan_rvv10_gap_without_spin_orbit_coupling_eV": 2.06, "spin_orbit_coupling_included": true, "bare_ionisation_energy_eV": 3.22, "bare_electron_affinity_eV": 0.97}, "fit": "3 cells of Pr₂O₂Te(101) on 2 of HfSe₃(101), with [1-1-1] along [010], in 85.6 Å² and 155 atoms; the film is strained by +4.9% and −1.8% in the plane and −0.9% along its normal", "values": {"valence_offset_eV": -0.1, "conduction_offset_eV": 1.32, "work_of_separation_J_per_m2": 0.55, "shortest_distance_across_A": 3.04, "interface_dipole_eV": -2.36, "alignment": "between types I and II, as the two valence edges are nearly level"}, "standard_errors": {}, "definitions": {"valence_offset_eV": "The film's valence edge less the substrate's.", "conduction_offset_eV": "The film's conduction edge less the substrate's.", "work_of_separation_J_per_m2": "The energy to part the interface into two relaxed slabs, with the film still strained.", "shortest_distance_across_A": "The shortest distance between an atom of the substrate and one of the film.", "interface_dipole_eV": "How far joining raises the film's levels against the substrate's, from where a common vacuum level puts them."}, "search": ["the learned potential PET-MAD, with D3's dispersion, relaxed 32 placings of 2 pairs of endings, and has a work of separation of 0.67 J/m² for this one", "HfSe₃ ends, before relaxing and in one cell of its face, in Se₂, HfSe at 1.4 Å, HfSe at 1.9 Å", "Pr₂O₂Te ends, before relaxing and in one cell of its face, in Pr, O at 0.4 Å, Te at 1.3 Å, O at 2.3 Å", "the potential has no spin, and was given La in place of Pr"], "other_endings": ["in the same DFT with HfSe₃ ending in Se, HfSe at 1.9 Å (the cut goes through a plane of Se₂, and leaves it partly filled, with Se), which ranks 0.30 J/m² behind: valence offset −0.14 eV, conduction offset +1.28 eV, dipole −2.29 eV and work of separation 0.30 J/m², with a bare ionisation energy of 5.36 eV for HfSe₃ and Pr–Se nearest across (its joined cell's furthest atom, of Se, moved 1.33 Å; less sure, for a field in a slab, next to no gap in the joined cell, a rearranged joined cell and the start of a reaction or of mixing)"], "bonding": "shortest distance across 3.04 Å (Pr–Se, the film's atom first); contacts within 1.17 times their covalent radii and 0.7 Å of both atoms' shortest: Pr–Se 7.0 per nm² at 3.04–3.64 Å", "structure": {"cell_A": [[-7.446, 0.0, 0.0], [-3.723, -11.502, 0.0], [0.0, 0.0, 56.0]], "symbols": "Se Se Se Hf Hf Se Se Se Se Se Se Hf Hf Se Se Se Se Se Se Hf Hf Se Se Se Se Se Se Hf Hf Se Se Se Se Se Se Hf Hf Se Se Se Se Se Se Hf Hf Se Se Se Se Se Se Hf Hf Se Se Se Se Se Se Hf Hf Se Se Se Se Se Se Hf Hf Se Se Se Se Se Se Hf Hf Se Se Se Pr O Te O Pr Pr O Te O Pr Pr O Te O Pr Pr O Te O Pr Pr O Te O Pr Pr O Te O Pr Pr O Te O Pr Pr O Te O Pr Pr O Te O Pr Pr O Te O Pr Pr O Te O Pr Pr O Te O Pr Pr O Te O Pr Pr O Te O Pr Pr O Te O Pr", "substrate_atoms": 80, "positions_from_the_learned_potential_A": [[-6.51, -5.86, 7.4], [-4.65, -2.93, 7.66], [-4.66, -11.02, 8.6], [-6.52, -1.54, 8.94], [-4.65, -5.29, 9.3], [-6.52, -7.29, 9.28], [-6.52, -3.73, 10.54], [-4.65, -0.6, 10.7], [-6.52, -9.04, 11.89], [-4.65, -6.08, 12.11], [-4.65, -2.46, 13.23], [-6.52, -4.47, 13.26], [-4.65, -8.42, 13.77], [-6.52, -10.43, 13.79], [-6.52, -6.81, 14.9], [-4.65, -3.84, 15.15], [-6.52, -0.63, 16.27], [-4.65, -9.16, 16.53], [-4.65, -5.55, 17.64], [-6.52, -7.55, 17.66], [-4.65, -0.01, 18.17], [-6.52, -2.02, 18.19], [-6.52, -9.9, 19.3], [-4.65, -6.93, 19.55], [-6.52, -3.72, 20.68], [-4.65, -0.75, 20.93], [-4.65, -8.64, 22.04], [-6.52, -10.64, 22.06], [-4.65, -3.1, 22.57], [-6.52, -5.1, 22.59], [-6.51, -1.48, 23.71], [-4.65, -10.01, 23.94], [-6.5, -7.09, 25.17], [-4.66, -3.83, 25.29], [-4.61, -0.26, 26.58], [-6.51, -2.3, 26.46], [-4.53, -6.18, 26.84], [-6.46, -8.1, 27.31], [-6.52, -4.68, 27.99], [-4.77, -1.71, 28.43], [-2.79, -5.86, 7.4], [-8.37, -2.93, 7.66], [-8.38, -11.02, 8.6], [-2.79, -1.54, 8.94], [-8.38, -5.29, 9.3], [-2.79, -7.29, 9.28], [-2.79, -3.73, 10.54], [-0.93, -0.6, 10.7], [-10.24, -9.04, 11.89], [-8.38, -6.08, 12.11], [-0.93, -2.46, 13.23], [-2.79, -4.47, 13.26], [-8.38, -8.42, 13.77], [-10.24, -10.43, 13.79], [-2.79, -6.81, 14.9], [-8.38, -3.84, 15.15], [-2.79, -0.63, 16.27], [-8.38, -9.16, 16.53], [-8.38, -5.55, 17.64], [-2.79, -7.55, 17.66], [-0.93, -0.01, 18.17], [-2.79, -2.02, 18.19], [-10.24, -9.9, 19.3], [-8.38, -6.93, 19.55], [-2.79, -3.72, 20.68], [-0.93, -0.75, 20.93], [-8.38, -8.64, 22.04], [-10.24, -10.64, 22.06], [-8.38, -3.1, 22.57], [-2.79, -5.1, 22.59], [-2.8, -1.47, 23.71], [-8.39, -10.02, 23.94], [-2.8, -6.7, 24.9], [-8.38, -3.83, 25.28], [-0.83, -0.29, 26.43], [-2.8, -2.26, 26.46], [-8.49, -6.2, 26.78], [-2.79, -7.93, 27.9], [-2.77, -4.53, 28.08], [-1.17, -1.48, 28.45], [-3.89, -5.47, 48.6], [-5.51, -7.07, 48.48], [-8.35, -4.23, 47.49], [-4.64, -5.24, 46.5], [-6.4, -6.79, 46.24], [-2.92, -5.77, 44.89], [-4.71, -7.32, 44.57], [-7.19, -4.53, 43.59], [-3.47, -5.58, 42.62], [-5.22, -7.18, 42.26], [-9.17, -6.06, 41.07], [-2.24, -3.82, 40.7], [-5.97, -4.87, 39.73], [-2.24, -5.93, 38.77], [-2.75, -3.69, 38.4], [-7.94, -6.4, 37.21], [-8.46, -4.17, 36.84], [-4.74, -5.22, 35.88], [-8.44, -6.27, 34.92], [-1.53, -3.99, 34.53], [-6.79, -6.78, 33.16], [-7.3, -4.52, 32.95], [-3.57, -5.53, 32.1], [-7.67, -6.53, 31.02], [-8.0, -4.3, 30.69], [-5.13, -9.31, 48.6], [-6.75, -10.9, 48.48], [-9.59, -8.07, 47.49], [-5.88, -9.07, 46.5], [-7.64, -10.62, 46.24], [-4.16, -9.61, 44.89], [-5.96, -11.15, 44.57], [-8.44, -8.36, 43.59], [-4.71, -9.42, 42.62], [-6.46, -11.01, 42.26], [-10.41, -9.89, 41.07], [-3.48, -7.66, 40.7], [-7.21, -8.71, 39.73], [-3.48, -9.76, 38.77], [-4.0, -7.52, 38.4], [-9.18, -10.24, 37.21], [-9.7, -8.0, 36.84], [-5.98, -9.05, 35.88], [-9.69, -10.11, 34.92], [-2.77, -7.82, 34.55], [-8.01, -10.61, 33.19], [-8.53, -8.34, 33.01], [-4.82, -9.38, 32.0], [-8.84, -10.33, 31.03], [-9.3, -8.1, 30.78], [-2.65, -1.64, 48.6], [-4.27, -3.23, 48.48], [-7.11, -0.4, 47.49], [-3.4, -1.4, 46.5], [-5.16, -2.96, 46.24], [-1.68, -1.94, 44.89], [-3.47, -3.48, 44.57], [-5.95, -0.69, 43.59], [-2.23, -1.75, 42.62], [-3.98, -3.34, 42.26], [-7.93, -2.23, 41.07], [-4.72, -11.49, 40.7], [-4.72, -1.04, 39.73], [-1.0, -2.1, 38.77], [-5.24, -11.36, 38.4], [-6.7, -2.57, 37.21], [-7.22, -0.33, 36.84], [-3.5, -1.38, 35.88], [-7.21, -2.43, 34.91], [-0.28, -0.15, 34.53], [-5.56, -2.96, 33.16], [-6.04, -0.66, 32.96], [-2.32, -1.71, 31.99], [-6.39, -2.67, 31.03], [-6.69, -0.43, 30.74]], "relaxed_positions_A": [[-6.51, -5.86, 7.4], [-4.65, -2.93, 7.66], [-4.66, -11.02, 8.6], [-6.52, -1.54, 8.94], [-4.65, -5.29, 9.3], [-6.52, -7.29, 9.28], [-6.52, -3.73, 10.54], [-4.65, -0.6, 10.7], [-6.52, -9.04, 11.89], [-4.65, -6.08, 12.11], [-4.65, -2.46, 13.23], [-6.52, -4.47, 13.26], [-4.65, -8.42, 13.77], [-6.52, -10.43, 13.79], [-6.52, -6.81, 14.9], [-4.65, -3.84, 15.15], [-6.52, -0.63, 16.27], [-4.65, -9.16, 16.53], [-4.65, -5.55, 17.64], [-6.52, -7.55, 17.66], [-4.65, -0.01, 18.17], [-6.52, -2.02, 18.19], [-6.52, -9.9, 19.3], [-4.65, -6.93, 19.55], [-6.52, -3.72, 20.68], [-4.65, -0.75, 20.93], [-4.65, -8.64, 22.04], [-6.52, -10.64, 22.06], [-4.65, -3.1, 22.57], [-6.52, -5.1, 22.59], [-6.51, -1.48, 23.71], [-4.66, -10.01, 23.95], [-6.49, -7.03, 25.16], [-4.65, -3.82, 25.31], [-4.61, -0.24, 26.56], [-6.52, -2.26, 26.47], [-4.54, -6.15, 26.87], [-6.47, -8.07, 27.29], [-6.5, -4.64, 28.01], [-4.75, -1.69, 28.43], [-2.79, -5.86, 7.4], [-8.37, -2.93, 7.66], [-8.38, -11.02, 8.6], [-2.79, -1.54, 8.94], [-8.38, -5.29, 9.3], [-2.79, -7.29, 9.28], [-2.79, -3.73, 10.54], [-0.93, -0.6, 10.7], [-10.24, -9.04, 11.89], [-8.38, -6.08, 12.11], [-0.93, -2.46, 13.23], [-2.79, -4.47, 13.26], [-8.38, -8.42, 13.77], [-10.24, -10.43, 13.79], [-2.79, -6.81, 14.9], [-8.38, -3.84, 15.15], [-2.79, -0.63, 16.27], [-8.38, -9.16, 16.53], [-8.38, -5.55, 17.64], [-2.79, -7.55, 17.66], [-0.93, -0.01, 18.17], [-2.79, -2.02, 18.19], [-10.24, -9.9, 19.3], [-8.38, -6.93, 19.55], [-2.79, -3.72, 20.68], [-0.93, -0.75, 20.93], [-8.38, -8.64, 22.04], [-10.24, -10.64, 22.06], [-8.38, -3.1, 22.57], [-2.79, -5.1, 22.59], [-2.8, -1.48, 23.71], [-8.39, -10.02, 23.95], [-2.79, -6.71, 24.93], [-8.38, -3.81, 25.29], [-0.85, -0.25, 26.42], [-2.8, -2.24, 26.46], [-8.45, -6.16, 26.81], [-2.78, -7.92, 27.85], [-2.74, -4.51, 28.11], [-1.1, -1.51, 28.42], [-3.93, -5.48, 48.57], [-5.55, -7.07, 48.45], [-8.39, -4.24, 47.46], [-4.68, -5.24, 46.47], [-6.44, -6.79, 46.21], [-2.97, -5.78, 44.85], [-4.76, -7.32, 44.54], [-7.24, -4.53, 43.55], [-3.51, -5.59, 42.59], [-5.27, -7.18, 42.22], [-9.21, -6.06, 41.03], [-2.29, -3.83, 40.66], [-6.01, -4.88, 39.7], [-2.29, -5.94, 38.74], [-2.8, -3.69, 38.37], [-7.99, -6.41, 37.18], [-8.5, -4.17, 36.81], [-4.78, -5.22, 35.84], [-8.46, -6.28, 34.88], [-1.53, -4.0, 34.52], [-6.85, -6.79, 33.15], [-7.34, -4.53, 32.91], [-3.6, -5.56, 32.05], [-7.63, -6.56, 30.95], [-7.97, -4.32, 30.65], [-5.17, -9.31, 48.57], [-6.79, -10.91, 48.45], [-9.63, -8.07, 47.46], [-5.92, -9.08, 46.47], [-7.68, -10.63, 46.21], [-4.21, -9.61, 44.85], [-6.0, -11.16, 44.54], [-8.48, -8.37, 43.55], [-4.76, -9.42, 42.59], [-6.51, -11.02, 42.22], [-10.46, -9.9, 41.03], [-3.53, -7.66, 40.66], [-7.25, -8.71, 39.7], [-3.53, -9.77, 38.74], [-4.04, -7.53, 38.37], [-9.23, -10.24, 37.18], [-9.75, -8.01, 36.81], [-6.02, -9.06, 35.84], [-9.71, -10.12, 34.88], [-2.78, -7.83, 34.53], [-8.07, -10.62, 33.17], [-8.57, -8.36, 32.96], [-4.82, -9.4, 31.97], [-8.8, -10.36, 30.97], [-9.24, -8.14, 30.72], [-2.69, -1.64, 48.57], [-4.31, -3.24, 48.45], [-7.15, -0.41, 47.46], [-3.44, -1.41, 46.47], [-5.2, -2.96, 46.21], [-1.72, -1.94, 44.85], [-3.52, -3.49, 44.54], [-6.0, -0.7, 43.55], [-2.27, -1.76, 42.59], [-4.03, -3.35, 42.22], [-7.97, -2.23, 41.03], [-4.77, -11.5, 40.66], [-4.77, -1.04, 39.7], [-1.05, -2.1, 38.74], [-5.28, -11.36, 38.37], [-6.74, -2.58, 37.18], [-7.26, -0.34, 36.81], [-3.54, -1.39, 35.84], [-7.23, -2.45, 34.87], [-0.29, -0.16, 34.52], [-5.61, -2.97, 33.16], [-6.07, -0.68, 32.93], [-2.35, -1.74, 32.01], [-6.36, -2.71, 30.99], [-6.65, -0.47, 30.71]], "largest_force_eV_per_A": 0.034}, "notes_on_the_results": {"warnings": ["The slab of Pr₂O₂Te carries a field, by which its levels are put 0.23 eV higher at the interface than in its middle. The values are less sure for that.", "The joined cell has next to no gap in r²SCAN, so the offsets depend on how the states there are filled.", "The crystals have begun to react or mix, and the values include that. These atoms have lost at least half of their shortest bonds to their own crystal, and are bonded to the other: 1 Se of HfSe₃ (from Se to Pr)."]}, "run_times": ["structure search with the learned potential PET-MAD and D3 (155 atoms): 219 s on 16 vCPUs (AMD EPYC).", "r²SCAN+rVV10 potentials and edges of a bulk crystal in our DFT code, 2 runs (5 to 8 atoms): 6 s each on 16 vCPUs (AMD EPYC).", "HSE06 band edges of a bulk crystal in our DFT code (8 atoms): 15 s on 16 vCPUs (AMD EPYC).", "HSE06 band edges of a bulk crystal in our DFT code (5 atoms): 37 s on 16 vCPUs (Intel Xeon).", "r²SCAN+rVV10 relaxation of a slab in our DFT code, 5 runs (75 to 155 atoms): 90 to 1,398 s each on 16 vCPUs (AMD EPYC, Intel Xeon).", "r²SCAN+rVV10 single point of a slab in our DFT code, 5 runs (75 to 155 atoms): 70 to 1,215 s each on 16 vCPUs (AMD EPYC, Intel Xeon)."]}